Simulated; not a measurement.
{"what": "One Ar atom of 15 eV hits chlorinated monoclinic HfO₂(-111), with 2.3 terminal Cl and 6.9 bridging Cl per nm², along the normal, as an ion from a plasma would", "aimed_at": "a point 0.1 Å from the highest atom, which is Cl", "series": "Other records change one of the energy, the projectile, the angle, the aim and the surface.", "method": "Born–Oppenheimer dynamics on r²SCAN forces from plane-wave PAW DFT in VASP, at a cutoff of 400 eV, with the PAW files Cl_h, Hf_sv_GW, O_GW_new and Ar_GW, the Γ point, Gaussian smearing of 0.08 eV and no dipole correction. Our script moved the atoms by velocity Verlet, with a varying time step. The slab was relaxed in r²SCAN, to forces of 0.04 eV/Å, and starts at rest, with no thermal or zero-point motion. The Ar arrives as a neutral atom with 15 eV far from the surface, and stands for an ion that has been neutralised on its way in. The atoms at the slab's back are on weak springs, with friction and a mass of at least 16 daltons, so that they take up the shock as a deep solid would. Atoms over 6.5 Å to the side of the first contact have a weaker friction, which takes up what would have spread sideways, unless the projectile has touched them or they're off their sites. Spin-polarised states are tried as atoms come loose. They're also tried every 70 steps while a bond is broken. From 170 fs on, up to 32 more trials come every four steps while a recoil of B, C, N, O, S, Se, Mo or W that has been torn from its bonds has no moment, or has come back with a high spin (when a lower one is tried), and up to 20 of them every ten steps while a bond is broken and there's no spin. A torn recoil counts as loose. If a trial's state is lower, and the atom or group that gains the moment is loose, that gets the difference back as motion, having been pulled back by too high a state. Otherwise the difference is lost. Whatever comes clear of the slab is taken out of the cell, and its energy is corrected for the rest of its way by calculating it and the slab apart. The run ends 60 fs after the last atom had 1 eV or was on its way out, or at a limit of time or steps. It goes on for up to 510 fs after the hardest collision while a halogen, or a projectile heavier than He, is driven in and most of the energy is potential, since it may then rebound. If a bond has changed, an atom other than H is over 2 Å from its place, or the slab has gained or lost an atom, it's then relaxed with its back held, which is a sudden quench.", "surface": "The slab was cut from the bulk crystal, with 3 trilayers, of which the lowest is held. Some of the top layer's O were each exchanged for two Cl, at places that were sought with the learned potential PET-MAD and ranked in r²SCAN+rVV10. Its back has the same ending, which is held too. Its Cl are crowded, as close as about 3 Å, so taking one off also releases strain. For this impact it was repeated sideways, to 2 times the area. The cell is Hf₇₂Cl₄₈O₁₂₀, over 262 Å², and 11.3 Å thick. Here only 84 atoms count as its back, and the rest are free.", "known_errors": "This is one trajectory, and no yield or mean. The first collision changes smoothly with the aim and the energy, but what leaves and what damage stays can change wholly with a shift of a few tenths of an Å, as a real surface's vibrations would bring. The surface is undamaged, where one under a plasma is soon disordered. The electrons stay in their ground state, so an ion's neutralisation energy and any heating of the electrons are left out. The usual cells' sizes and frictions were tested with the learned potential NEP89 and a ZBL repulsion, on 780 impacts of Ar at 25 to 75 eV on 13 surfaces, against cells of about 800 to 1,500 atoms, which for the amorphous ones were wider but no deeper. The projectile's fate was the same in 97%, and the energy that it kept differed by a mean 0.4% of the impact's. Where either cell lost an atom off its top, both lost as many in about 70%. The counts of broken bonds differed by 28% of their mean. This sort of impact hasn't been checked against measurements.", "doubts": ["Some of these results are doubtful; see the notes after them."], "depths": "Depths count down from the host's top, which is the highest atom of its own elements in the slab at rest, outside any loose molecule, and are negative above that. Bonds are judged by distance.", "first_atoms_near_the_line_of_flight_in_r²SCAN": [{"atom": "Cl", "depth_Å": -2.15, "off_the_line_by_Å": 0.07, "bonded_to": "1 Hf", "its_shortest_bond_Å": 2.42, "Bader_charge_e": -0.66}, {"atom": "Hf", "depth_Å": 0.16, "off_the_line_by_Å": 0.7, "bonded_to": "2 Cl and 5 O", "its_shortest_bond_Å": 1.98, "Bader_charge_e": 2.58}, {"atom": "O", "depth_Å": 0.34, "off_the_line_by_Å": 1.62, "bonded_to": "3 Hf", "its_shortest_bond_Å": 1.98, "Bader_charge_e": -1.23}, {"atom": "O", "depth_Å": 1.01, "off_the_line_by_Å": 1.52, "bonded_to": "4 Hf", "its_shortest_bond_Å": 2.08, "Bader_charge_e": -1.34}], "outcome_in_r²SCAN": "The Ar is reflected, and keeps 0.70 eV (4.7% of its energy). Nothing else leaves within 296 fs. No bond is left broken or new.", "the_trajectory_in_r²SCAN": {"fs": 296, "steps": 115, "the_projectile's_greatest_depth_Å": -3.5, "its_closest_approaches_Å": {"Cl": 1.82}, "what_came_clear": [{"what": "Ar", "through": "the top", "clear_after_fs": 170, "kinetic_energy_far_away_eV": 0.7, "degrees_from_the_normal": 37, "turned_by_degrees": 143, "cost_of_the_rest_of_its_way_when_taken_out_eV": 0.01}], "greatest_kinetic_energy_of_one_of_the_slab's_atoms_eV": {"O": {"in_the_trajectory": 0.48, "from_a_head-on_collision_of_two_free_atoms": 12.25}, "Hf": {"in_the_trajectory": 3.85, "from_a_head-on_collision_of_two_free_atoms": 8.97}, "Cl": {"in_the_trajectory": 7.39, "from_a_head-on_collision_of_two_free_atoms": 14.95}}, "where_the_energy_is_at_the_end_eV": {"the_motion_of_all_that_left": 0.7, "the_motion_of_all_that_stayed": 5.49, "potential_energy": 6.41, "taken_up_by_friction": 2.7, "lost_by_the_total's_error": -0.31}, "some_steps": {"columns": ["fs", "the projectile's depth, Å", "its kinetic energy, eV", "its nearest atom, Å", "the slab's kinetic energy, eV", "the potential energy, eV"], "rows": [[1.3, -5.84, 15.01, "Cl 3.69", 0.0, 0.0], [8.9, -5.19, 14.91, "Cl 3.04", 0.0, 0.09], [16.6, -4.55, 13.83, "Cl 2.41", 0.03, 1.14], [26.1, -3.86, 6.54, "Cl 1.85", 1.68, 6.82], [29.8, -3.68, 3.06, "Cl 1.82", 4.05, 7.93], [64.9, -3.71, 0.62, "Cl 2.99", 9.69, 4.75], [98.8, -4.21, 0.7, "Cl 3.70", 4.96, 9.41], [133.9, -4.73, 0.71, "Cl 3.78", 5.79, 8.28], [166.9, -5.22, 0.71, "Cl 4.06", 6.41, 7.17], [208.9, null, null, null, 5.56, 7.52], [292.9, null, null, null, 5.45, 6.49]]}}, "the_hardest_collision": {"about": "The step with the greatest force on the projectile, before anything had left. Its potential energy counts from the slab at rest and the projectile far away, and is a single point in each method on r²SCAN's structures.", "fs": 29.8, "depth_Å": -3.68, "nearest_atom": "Cl", "distance_Å": 1.82, "r²SCAN_force_eV_per_Å": 20.7, "the_projectile's_kinetic_energy_eV": 3.06, "potential_energy_eV": {"r²SCAN": 7.93, "r²SCAN+rVV10": 7.82, "PBEsol": 7.31, "RPBE": 8.1}, "the_methods'_spread": "0.79 eV, which is 5% of the impact's energy"}, "starting_structure": {"about": "36 atoms at and beneath the first contact, relaxed in r²SCAN. All places are in Cartesian Å, with x and y from the aim, and z from the host's top. The line of flight crosses x = y = 0 at z = 2.13.", "cell": [[6.925, 11.033, 0.0], [-16.815, 11.033, 0.0], [0.0, 0.0, 25.3]], "r²SCAN_gap_on_these_k-points_eV": 3.57, "atoms": ["Cl -0.06 -0.03 2.15", "Cl -0.88 3.22 1.66", "Cl -1.53 -4.13 1.66", "Cl 2.72 2.15 1.45", "Cl -3.55 -1.53 1.45", "Cl 2.11 -2.23 1.11", "Cl -3.49 1.45 1.10", "O -0.43 -2.07 -0.01", "Hf 1.04 3.42 -0.01", "Hf 0.38 -3.93 -0.02", "Hf 0.61 -0.33 -0.16", "O 0.23 1.60 -0.34", "Hf 3.86 -1.68 -0.59", "Hf -1.75 2.01 -0.59", "O 2.59 0.04 -0.63", "O -3.01 3.72 -0.63", "Hf 3.93 1.66 -0.75", "Hf -2.33 -2.02 -0.76", "O -1.52 -0.02 -1.01", "O -0.62 3.57 -1.42", "O -1.28 -3.79 -1.42", "O 2.27 2.90 -1.53", "O -4.00 -0.79 -1.53", "O 1.61 -4.46 -1.53", "O 0.62 -0.85 -2.29", "O 3.36 -1.81 -2.64", "O -2.25 1.88 -2.65", "O -2.12 -1.89 -2.88", "Hf -1.06 0.04 -3.19", "O 0.19 1.66 -3.35", "Hf -0.96 3.44 -3.51", "Hf 2.12 2.29 -3.56", "O 0.30 -3.29 -3.74", "Hf 1.55 -1.67 -3.89", "O 2.62 0.26 -4.19", "O -0.13 -0.79 -4.79"]}, "notes_on_the_results": {"doubts": ["The total energy rose by up to 0.31 eV (2% of the impact's energy)."]}, "run_times": ["r²SCAN relaxation in VASP, 2 runs (240 atoms): 2,219 to 4,920 s each on 32 vCPUs (AMD EPYC).", "single points of a free atom or molecule in VASP, in several spin states (r²SCAN) (1 atoms): 32 s on 16 vCPUs (AMD EPYC).", "a leg of a r²SCAN trajectory in VASP, 7 runs (241 atoms): 1,789 to 11,379 s each on 32 vCPUs (AMD EPYC, Intel Xeon).", "single points in VASP (r²SCAN, r²SCAN+rVV10, PBEsol, RPBE), 2 runs (240 to 241 atoms): 1,371 to 1,848 s each on 32 vCPUs (AMD EPYC, Intel Xeon).", "single points of a free atom or molecule in VASP, in several spin states (r²SCAN, r²SCAN+rVV10, PBEsol, RPBE) (1 atoms): 54 s on 16 vCPUs (AMD EPYC).", "r²SCAN relaxation in VASP, after an impact (240 atoms): 5,234 s on 32 vCPUs (AMD EPYC).", "r²SCAN single point in VASP, with Bader's charges by critic2 (240 atoms): 715 s on 32 vCPUs (AMD EPYC)."]}